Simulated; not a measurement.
{"material": "P2₁/m MoTe₂(001) on P4₂/mnm GeO₂(100)", "family": "metals on semiconductors and insulators", "design": {"substrate": "GeO2", "film": "MoTe2 P2_1/m", "fit": 1}, "method": "One abrupt interface between two stoichiometric slabs in vacuum, at 0 K, with the film strained to the substrate. Indices are on the axes of each space group's standard setting. Each crystal was relaxed beforehand in r²SCAN+rVV10 in VASP. The learned potential PET-MAD ranked its faces and endings, and with D3 chose the arrangement, and but for magnetic metals and some other magnets set the film's thinning and inner displacements and each slab's far face, which DFT holds as they are. r²SCAN+rVV10 in our DFT code (PAW, 480 eV, dipole correction) relaxed up to 6 Å on each side of the interface, and the same atoms of each slab alone, for up to three pairs of endings. The values are those of the pair with the highest work of separation less the cost of its two cuts, which is the potential's less what the bare slabs gain in DFT. Band edges are those of the unstrained bulk crystals in HSE06, plus any spin–orbit shift from r²SCAN in VASP, lined up by the atoms' potentials in each slab's middle, and followed to the interface along any field there.", "check_against_measurements": {"summary": "The barriers were compared with published measurements on 249 pairs, whatever face was measured and with a pair's two barriers related by its measured gap, and were 0.45 eV off for electrons and 0.53 for holes (root mean square), with the largest misses on wide gaps. Their differences between two substrates under one metal beat predicting none, though for electrons only narrowly without the gaps of over 5 eV, but those between two metals on one substrate didn't: they were 0.44 eV off against 0.38, though 70% of those measured at 0.2 eV or more had the right sign. The works were compared with those of 62 pairs, mostly from liquid drops on ceramics or glass and then raised by 28% (the median by which the solid metals' calculated surface energies exceed their liquids' measured surface tensions), and were 0.76 J/m² too high on average, most of all on nitrides, SiC and diamond, and their differences were worse than predicting none (1.04 against 0.54 J/m²). The dipole is unchecked. Where two metals' barriers were calculated to differ by 0.65 eV or more, the measured difference was typically a third of that, so a ranking of metals is the calculation's, and may not hold in real contacts. The 25 electron barriers that were calculated at 0.6 eV or less, with 1.5 eV or more for holes, were 0.5 eV too low on average. About a fifth of the library was added after this comparison: most of its magnets, ordered alloys and semimetals, every crystal of over 24 atoms, and those with Pr, Nd or a noble gas. Eleven electron barriers with those metals, seven of them Cr's, were then 0.77 eV off, or 0.43 without Cr on BN, which was 2.2 eV too low. Three more were stopped unfinished.", "properties": {"electron barrier": {"bar": "missed, with an error in a change of substrate of 0.63 eV, against a bar of 0.40 and 1.31 for predicting no change", "least_change_taken_as_resolved": "0.65 eV"}, "hole barrier": {"bar": "missed, with an error in a change of substrate of 0.80 eV, against a bar of 0.40 and 1.71 for predicting no change", "least_change_taken_as_resolved": "0.8 eV"}}, "failed": {"a barrier's change between two metals on one substrate": "an error of 0.44 eV, against a bar of 0.40 and 0.38 for predicting no change", "work of separation": "an error in a change of 1.04 J/m², against a bar of 0.45 and 0.54 for predicting no change"}}, "known_limit": "Against measurements of liquid metals on crystals with a gap, this method's works of separation did worse than predicting no change. They are those of ideal, clean faces, and can be many times the measured ones, above all on diamond, SiC and nitrides.", "warnings": ["Nothing tests how far the two crystals would react in time, or whether this interface could be grown. Other faces, endings or oxygen contents can give very different values."], "caution": "Some of these results are doubtful; see the notes after them.", "substrate": {"formula": "GeO2", "space_group": "P4_2/mnm", "lattice_lengths_A": [4.4, 4.4, 2.875], "face": "(100)", "cells_in_the_ending": 1, "outer_planes_before_relaxing": "O, Ge at 0.9 Å, O at 1.7 Å, O at 2.2 Å", "on_the_relaxed_bare_face": "each element's outermost atom lies at a depth of 0.0 Å for O and 1.0 Å for Ge", "hse06_gap_eV": 3.75, "r2scan_rvv10_gap_without_spin_orbit_coupling_eV": 2.51, "spin_orbit_coupling_included": true, "bare_ionisation_energy_eV": 9.57, "bare_electron_affinity_eV": 5.82}, "film": {"formula": "MoTe2", "space_group": "P2_1/m", "lattice_lengths_A": [6.331, 3.497, 14.167], "face": "(001)", "cells_in_the_ending": 1, "outer_planes_before_relaxing": "Te, Te at 0.6 Å, Mo₂ at 2.1 Å", "on_the_relaxed_bare_face": "each element's outermost atom lies at a depth of 0.0 Å for Te and 1.9 Å for Mo", "note": "The lattice lengths are the unstrained crystal's, and the bare levels the strained film's.", "bare_work_function_eV": 4.82}, "fit": "4 cells of MoTe₂(001) on 7 of GeO₂(100), with [120] along [02-1], in 88.5 Å² and 216 atoms; the film is strained by +3.7% and −3.6% in the plane and +0.0% along its normal", "values": {"electron_barrier_eV": -0.01, "hole_barrier_eV": 3.76, "work_of_separation_J_per_m2": 0.27, "shortest_distance_across_A": 3.06, "interface_dipole_eV": -1.0}, "standard_errors": {"electron_barrier_eV": 0.2, "hole_barrier_eV": 0.2, "interface_dipole_eV": 0.2}, "definitions": {"electron_barrier_eV": "The substrate's conduction edge less the Fermi level.", "hole_barrier_eV": "The Fermi level less the substrate's valence edge.", "work_of_separation_J_per_m2": "The energy to part the interface into two relaxed slabs, with the film still strained.", "shortest_distance_across_A": "The shortest distance between an atom of the substrate and one of the film.", "interface_dipole_eV": "How far joining raises the film's levels against the substrate's, from where a common vacuum level puts them.", "standard_errors": "Rough allowances for tied endings, a field in a slab, charge in r²SCAN's bands or a semimetal's gap on the k-mesh. They aren't statistical, and leave out the method's own error."}, "search": ["the learned potential PET-MAD, with D3's dispersion, relaxed 32 placings of 2 pairs of endings, and has a work of separation of 0.37 J/m² for this one", "GeO₂ ends, before relaxing and in one cell of its face, in O, Ge at 0.9 Å, O at 1.7 Å, O at 2.2 Å", "MoTe₂ ends, before relaxing and in one cell of its face, in Te, Te at 0.6 Å, Mo₂ at 2.1 Å"], "other_endings": ["in the same DFT with MoTe₂ ending in another arrangement of the same planes, which ranks 0.01 J/m² behind: electron barrier −0.01 eV, hole barrier 3.76 eV, dipole −1.02 eV and work of separation 0.27 J/m², with a bare work function of 4.80 eV for MoTe₂ and Te–O nearest across (its joined cell's furthest atom, of O, moved 0.30 Å; less sure, for charge in r²SCAN's own bands and a negative barrier)", "another pair of endings ties with the first, in this ranking or in the potential's alone, so its values could have come first"], "bonding": "shortest distance across 3.06 Å (Te–O, the film's atom first); contacts within 1.17 times their covalent radii and 0.7 Å of both atoms' shortest: none", "structure": {"cell_A": [[2.875, 8.799, 0.0], [-8.626, 4.4, 0.0], [0.0, 0.0, 44.8]], "symbols": "O Ge O O Ge O O Ge O O Ge O O Ge O O Ge O O Ge O O Ge O O Ge O O Ge O O Ge O O Ge O O Ge O O Ge O O Ge O O Ge O O Ge O O Ge O O Ge O O Ge O O Ge O O Ge O O Ge O O Ge O O Ge O O Ge O O Ge O O Ge O O Ge O O Ge O O Ge O O Ge O O Ge O O Ge O O Ge O O Ge O O Ge O O Ge O O Ge O O Ge O O Ge O O Ge O O Ge O O Ge O O Ge O O Ge O O Ge O O Ge O O Ge O O Ge O O Ge O O Ge O O Ge O O Ge O O Ge O O Ge O Te Te Mo Mo Te Te Te Te Mo Mo Te Te Te Te Mo Mo Te Te Te Te Mo Mo Te Te Te Te Mo Mo Te Te Te Te Mo Mo Te Te Te Te Mo Mo Te Te Te Te Mo Mo Te Te", "substrate_atoms": 168, "positions_from_the_learned_potential_A": [[-5.75, 6.0, 6.8], [-4.31, 6.52, 7.78], [-5.75, 7.6, 8.55], [-4.31, 5.32, 9.16], [-5.75, 4.4, 9.97], [-4.31, 7.94, 10.82], [-5.75, 5.74, 11.33], [-4.31, 6.6, 12.18], [-5.75, 7.46, 13.03], [-4.31, 5.26, 13.52], [-5.75, 4.4, 14.38], [-4.31, 7.94, 15.23], [-5.75, 5.74, 15.72], [-4.31, 6.6, 16.58], [-5.75, 7.46, 17.43], [-4.31, 5.26, 17.92], [-5.75, 4.4, 18.78], [-4.31, 7.95, 19.64], [-5.75, 5.75, 20.14], [-4.32, 6.61, 20.97], [-5.75, 7.52, 21.8], [-4.32, 5.42, 22.41], [-5.74, 4.36, 23.16], [-4.32, 8.19, 24.15], [-5.75, 10.4, 6.8], [-4.31, 10.92, 7.78], [-5.75, 12.0, 8.55], [-4.31, 9.72, 9.16], [-5.75, 8.8, 9.97], [-4.31, 12.34, 10.82], [-5.75, 10.14, 11.33], [-4.31, 11.0, 12.18], [-5.75, 11.85, 13.03], [-4.31, 9.65, 13.52], [-5.75, 8.8, 14.38], [-4.31, 12.34, 15.23], [-5.75, 10.14, 15.72], [-4.31, 11.0, 16.58], [-5.75, 11.85, 17.43], [-4.31, 9.65, 17.92], [-5.75, 8.8, 18.78], [-4.31, 12.36, 19.66], [-5.75, 10.14, 20.16], [-4.31, 11.01, 20.98], [-5.74, 11.92, 21.82], [-4.31, 9.81, 22.43], [-5.76, 8.73, 23.16], [-7.17, 3.87, 24.17], [-2.88, 6.0, 6.8], [-1.44, 6.52, 7.78], [-2.88, 7.6, 8.55], [-1.44, 5.32, 9.16], [-2.88, 4.4, 9.97], [-1.44, 7.94, 10.82], [-2.88, 5.74, 11.33], [-1.44, 6.6, 12.18], [-2.88, 7.46, 13.03], [-1.44, 5.26, 13.52], [-2.88, 4.4, 14.38], [-1.44, 7.94, 15.23], [-2.88, 5.74, 15.72], [-1.44, 6.6, 16.58], [-2.88, 7.46, 17.43], [-1.44, 5.26, 17.92], [-2.88, 4.4, 18.78], [-1.44, 7.95, 19.65], [-2.87, 5.74, 20.15], [-1.44, 6.61, 20.97], [-2.88, 7.51, 21.81], [-1.44, 5.41, 22.43], [-2.87, 4.34, 23.16], [-1.45, 8.22, 24.18], [-2.88, 10.4, 6.8], [-1.44, 10.92, 7.78], [-5.75, 3.2, 8.55], [-1.44, 9.72, 9.16], [-2.88, 8.8, 9.97], [-4.31, 3.54, 10.82], [-2.88, 10.14, 11.33], [-1.44, 11.0, 12.18], [-5.75, 3.06, 13.03], [-1.44, 9.65, 13.52], [-2.88, 8.8, 14.38], [-4.31, 3.54, 15.23], [-2.88, 10.14, 15.72], [-1.44, 11.0, 16.58], [-5.75, 3.06, 17.43], [-1.44, 9.65, 17.92], [-2.88, 8.8, 18.78], [-4.31, 3.55, 19.65], [-2.88, 10.14, 20.16], [-4.31, 2.21, 20.97], [-5.75, 3.12, 21.82], [-1.44, 9.8, 22.41], [-2.88, 8.73, 23.16], [-4.3, 3.85, 24.19], [-0.0, 1.6, 6.8], [-7.19, 6.52, 7.78], [0.0, 3.2, 8.55], [-7.19, 5.32, 9.16], [0.0, 0.0, 9.97], [-7.19, 7.94, 10.82], [-0.0, 1.34, 11.33], [-7.19, 6.6, 12.18], [-0.0, 3.06, 13.03], [-7.19, 5.26, 13.52], [0.0, 0.0, 14.38], [-7.19, 7.94, 15.23], [-0.0, 1.34, 15.72], [-7.19, 6.6, 16.58], [-0.0, 3.06, 17.43], [-7.19, 5.26, 17.92], [0.0, 0.0, 18.78], [-7.19, 7.95, 19.64], [-0.01, 1.35, 20.14], [-7.19, 6.61, 20.96], [0.0, 3.12, 21.81], [-7.19, 5.42, 22.4], [-5.74, 13.16, 23.16], [-7.19, 8.21, 24.17], [-0.0, 6.0, 6.8], [1.44, 6.52, 7.78], [0.0, 7.6, 8.55], [1.44, 5.32, 9.16], [0.0, 4.4, 9.97], [1.44, 7.94, 10.82], [-0.0, 5.74, 11.33], [1.44, 6.6, 12.18], [-0.0, 7.46, 13.03], [1.44, 5.26, 13.52], [-0.0, 4.4, 14.38], [1.44, 7.94, 15.23], [-0.0, 5.74, 15.72], [1.44, 6.6, 16.58], [-0.0, 7.46, 17.43], [1.44, 5.26, 17.92], [-0.0, 4.4, 18.78], [1.44, 7.95, 19.65], [-0.0, 5.74, 20.15], [1.44, 6.61, 20.98], [-0.0, 7.52, 21.82], [1.44, 5.41, 22.43], [0.0, 4.32, 23.17], [1.45, 8.23, 24.18], [-2.88, 1.6, 6.8], [-1.44, 2.12, 7.78], [-2.88, 3.2, 8.55], [-1.44, 0.92, 9.16], [0.0, 8.8, 9.97], [-1.44, 3.54, 10.82], [-0.0, 10.14, 11.33], [-1.44, 2.2, 12.18], [-2.88, 3.06, 13.03], [-1.44, 0.86, 13.52], [-0.0, 8.8, 14.38], [-1.44, 3.54, 15.23], [-0.0, 10.14, 15.72], [-1.44, 2.2, 16.58], [-2.88, 3.06, 17.43], [-1.44, 0.86, 17.92], [-0.0, 8.8, 18.78], [-1.44, 3.56, 19.65], [0.0, 10.14, 20.15], [-1.44, 2.21, 20.97], [-2.88, 3.12, 21.81], [-1.44, 1.02, 22.42], [0.0, 8.74, 23.18], [-1.43, 3.8, 24.16], [1.37, 6.47, 38.0], [-0.76, 3.71, 37.44], [-7.09, 8.96, 36.05], [-2.84, 4.77, 35.85], [-0.55, 5.62, 34.49], [-5.55, 9.47, 33.9], [-0.04, 3.79, 30.91], [1.91, 6.59, 30.47], [-0.49, 5.89, 29.17], [-1.5, 3.11, 28.82], [-6.98, 9.02, 27.7], [-1.98, 5.21, 27.1], [-5.82, 7.57, 38.0], [-7.94, 4.81, 37.44], [-5.65, 5.66, 36.05], [-1.4, 1.47, 35.85], [-7.74, 6.72, 34.49], [-4.11, 6.17, 33.9], [-7.28, 4.82, 31.07], [-5.25, 7.65, 30.65], [-7.31, 6.57, 29.05], [2.6, 8.83, 28.92], [-5.4, 5.66, 27.37], [-0.28, 1.82, 26.84], [-4.38, 4.27, 38.0], [-3.63, 10.31, 37.44], [-4.22, 2.36, 36.05], [-5.71, 11.37, 35.85], [-6.3, 3.42, 34.49], [-2.67, 2.87, 33.9], [-2.99, 10.45, 31.08], [-3.64, 4.32, 30.28], [-6.04, 3.47, 29.07], [-4.6, 9.82, 29.02], [-3.93, 2.37, 27.52], [-4.83, 11.68, 27.04], [-0.07, 9.77, 38.0], [-2.19, 7.01, 37.44], [0.1, 7.86, 36.05], [-4.27, 8.07, 35.85], [-1.99, 8.92, 34.49], [1.64, 8.37, 33.9], [-1.7, 7.14, 31.16], [0.59, 9.87, 30.49], [-1.74, 9.0, 29.17], [-3.32, 6.78, 28.99], [0.27, 7.95, 27.52], [-3.31, 8.56, 27.01]], "relaxed_positions_A": [[-5.75, 6.0, 6.8], [-4.31, 6.52, 7.78], [-5.75, 7.6, 8.55], [-4.31, 5.32, 9.16], [-5.75, 4.4, 9.97], [-4.31, 7.94, 10.82], [-5.75, 5.74, 11.33], [-4.31, 6.6, 12.18], [-5.75, 7.46, 13.03], [-4.31, 5.26, 13.52], [-5.75, 4.4, 14.38], [-4.31, 7.94, 15.23], [-5.75, 5.74, 15.72], [-4.31, 6.6, 16.58], [-5.75, 7.46, 17.43], [-4.31, 5.26, 17.92], [-5.75, 4.4, 18.78], [-4.31, 7.94, 19.62], [-5.75, 5.74, 20.13], [-4.31, 6.6, 20.97], [-5.75, 7.52, 21.78], [-4.31, 5.4, 22.4], [-5.74, 4.34, 23.17], [-4.32, 8.17, 24.13], [-5.75, 10.4, 6.8], [-4.31, 10.92, 7.78], [-5.75, 12.0, 8.55], [-4.31, 9.72, 9.16], [-5.75, 8.8, 9.97], [-4.31, 12.34, 10.82], [-5.75, 10.14, 11.33], [-4.31, 11.0, 12.18], [-5.75, 11.85, 13.03], [-4.31, 9.65, 13.52], [-5.75, 8.8, 14.38], [-4.31, 12.34, 15.23], [-5.75, 10.14, 15.72], [-4.31, 11.0, 16.58], [-5.75, 11.85, 17.43], [-4.31, 9.65, 17.92], [-5.75, 8.8, 18.78], [-4.31, 12.34, 19.63], [-5.75, 10.14, 20.14], [-4.31, 11.0, 20.98], [-5.75, 11.92, 21.8], [-4.31, 9.8, 22.41], [-5.76, 8.71, 23.17], [-7.18, 3.82, 24.14], [-2.88, 6.0, 6.8], [-1.44, 6.52, 7.78], [-2.88, 7.6, 8.55], [-1.44, 5.32, 9.16], [-2.88, 4.4, 9.97], [-1.44, 7.94, 10.82], [-2.88, 5.74, 11.33], [-1.44, 6.6, 12.18], [-2.88, 7.46, 13.03], [-1.44, 5.26, 13.52], [-2.88, 4.4, 14.38], [-1.44, 7.94, 15.23], [-2.88, 5.74, 15.72], [-1.44, 6.6, 16.58], [-2.88, 7.46, 17.43], [-1.44, 5.26, 17.92], [-2.88, 4.4, 18.78], [-1.44, 7.94, 19.63], [-2.87, 5.74, 20.14], [-1.44, 6.6, 20.98], [-2.87, 7.52, 21.79], [-1.44, 5.4, 22.42], [-2.87, 4.31, 23.17], [-1.44, 8.19, 24.15], [-2.88, 10.4, 6.8], [-1.44, 10.92, 7.78], [-5.75, 3.2, 8.55], [-1.44, 9.72, 9.16], [-2.88, 8.8, 9.97], [-4.31, 3.54, 10.82], [-2.88, 10.14, 11.33], [-1.44, 11.0, 12.18], [-5.75, 3.06, 13.03], [-1.44, 9.65, 13.52], [-2.88, 8.8, 14.38], [-4.31, 3.54, 15.23], [-2.88, 10.14, 15.72], [-1.44, 11.0, 16.58], [-5.75, 3.06, 17.43], [-1.44, 9.65, 17.92], [-2.88, 8.8, 18.78], [-4.31, 3.54, 19.63], [-2.87, 10.14, 20.14], [-4.31, 2.2, 20.98], [-5.75, 3.12, 21.8], [-1.44, 9.8, 22.41], [-2.88, 8.72, 23.17], [-4.31, 3.8, 24.16], [-0.0, 1.6, 6.8], [-7.19, 6.52, 7.78], [0.0, 3.2, 8.55], [-7.19, 5.32, 9.16], [0.0, 0.0, 9.97], [-7.19, 7.94, 10.82], [-0.0, 1.34, 11.33], [-7.19, 6.6, 12.18], [0.0, 3.06, 13.03], [-7.19, 5.26, 13.52], [0.0, 0.0, 14.38], [-7.19, 7.94, 15.23], [0.0, 1.34, 15.72], [-7.19, 6.6, 16.58], [0.0, 3.06, 17.43], [-7.19, 5.26, 17.92], [0.0, 0.0, 18.78], [-7.19, 7.94, 19.62], [-0.0, 1.34, 20.12], [-7.19, 6.6, 20.97], [0.0, 3.12, 21.78], [-7.19, 5.41, 22.39], [-5.75, 13.14, 23.16], [-7.19, 8.17, 24.14], [-0.0, 6.0, 6.8], [1.44, 6.52, 7.78], [0.0, 7.6, 8.55], [1.44, 5.32, 9.16], [0.0, 4.4, 9.97], [1.44, 7.94, 10.82], [-0.0, 5.74, 11.33], [1.44, 6.6, 12.18], [0.0, 7.46, 13.03], [1.44, 5.26, 13.52], [0.0, 4.4, 14.38], [1.44, 7.94, 15.23], [0.0, 5.74, 15.72], [1.44, 6.6, 16.58], [0.0, 7.46, 17.43], [1.44, 5.26, 17.92], [0.0, 4.4, 18.78], [1.44, 7.94, 19.63], [-0.0, 5.74, 20.14], [1.44, 6.6, 20.98], [0.0, 7.52, 21.8], [1.44, 5.4, 22.41], [0.0, 4.31, 23.17], [1.45, 8.21, 24.16], [-2.88, 1.6, 6.8], [-1.44, 2.12, 7.78], [-2.88, 3.2, 8.55], [-1.44, 0.92, 9.16], [0.0, 8.8, 9.97], [-1.44, 3.54, 10.82], [-0.0, 10.14, 11.33], [-1.44, 2.2, 12.18], [-2.88, 3.06, 13.03], [-1.44, 0.86, 13.52], [0.0, 8.8, 14.38], [-1.44, 3.54, 15.23], [0.0, 10.14, 15.72], [-1.44, 2.2, 16.58], [-2.88, 3.06, 17.43], [-1.44, 0.86, 17.92], [0.0, 8.8, 18.78], [-1.44, 3.54, 19.62], [0.0, 10.14, 20.13], [-1.44, 2.2, 20.97], [-2.88, 3.12, 21.79], [-1.44, 1.0, 22.4], [0.0, 8.72, 23.18], [-1.43, 3.74, 24.12], [1.23, 6.37, 38.1], [-0.9, 3.62, 37.55], [-7.23, 8.87, 36.16], [-2.98, 4.67, 35.95], [-0.7, 5.52, 34.59], [-5.69, 9.38, 34.01], [-0.07, 3.82, 31.1], [2.04, 6.58, 30.52], [-0.26, 5.75, 29.19], [-1.57, 3.28, 28.92], [-6.75, 9.03, 27.62], [-1.77, 5.21, 27.02], [-5.96, 7.47, 38.1], [-8.09, 4.72, 37.55], [-5.8, 5.57, 36.16], [-1.54, 1.37, 35.95], [-7.88, 6.62, 34.59], [-4.25, 6.08, 34.01], [-7.25, 4.92, 31.11], [-5.15, 7.66, 30.53], [-7.43, 6.81, 29.17], [2.73, 8.77, 28.94], [-5.32, 5.72, 27.59], [-0.31, 1.86, 26.99], [-4.52, 4.17, 38.1], [-3.77, 10.22, 37.55], [-4.36, 2.27, 36.16], [-5.85, 11.27, 35.95], [-6.45, 3.33, 34.59], [-2.81, 2.78, 34.01], [-2.94, 10.43, 31.15], [-3.69, 4.36, 30.5], [-5.99, 3.51, 29.18], [-4.46, 9.86, 29.0], [-3.88, 2.41, 27.59], [-4.65, 11.72, 27.04], [-0.21, 9.67, 38.1], [-2.33, 6.92, 37.55], [-0.05, 7.77, 36.16], [-4.42, 7.97, 35.95], [-2.13, 8.82, 34.59], [1.5, 8.28, 34.01], [-1.51, 7.13, 31.14], [0.63, 9.88, 30.5], [-1.68, 9.04, 29.21], [-3.03, 6.58, 28.97], [0.42, 7.94, 27.6], [-3.19, 8.49, 27.06]], "largest_force_eV_per_A": 0.055}, "notes_on_the_results": {"warnings": ["The Fermi level has reached r²SCAN's own conduction band, whose carriers hold it back, so the barriers are less sure. The edges are read just behind the relaxed atoms.", "A negative barrier's size isn't reliable, since the edges were corrected after the charge had settled, and the k-mesh misses the band's extremum. It means that there is little or no barrier, and that the other is about the gap.", "MoTe₂ has few states at its Fermi level, which its faces, strain or doping can therefore move, and it's calculated without spin–orbit coupling."]}, "run_times": ["structure search with the learned potential PET-MAD and D3 (216 atoms): 937 s on 16 vCPUs (AMD EPYC).", "r²SCAN+rVV10 potentials and edges of a bulk crystal in our DFT code (6 atoms): 4 s on 16 vCPUs (AMD EPYC).", "HSE06 band edges of a bulk crystal in our DFT code (6 atoms): 5 s on 16 vCPUs (AMD EPYC).", "r²SCAN+rVV10 relaxation of a slab in our DFT code, 6 runs (48 to 216 atoms): 136 to 3,834 s each on 16 vCPUs (AMD EPYC, Intel Xeon).", "r²SCAN+rVV10 single point of a slab in our DFT code, 3 runs (168 to 216 atoms): 194 to 530 s each on 60 vCPUs (Intel Xeon).", "r²SCAN+rVV10 single point of a slab in our DFT code, 2 runs (48 atoms): 83 to 122 s each on 16 vCPUs (Intel Xeon)."]}